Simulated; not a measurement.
{"formula": "Ni5Al3Si2", "space_group": "Cmcm", "property": "orbital make-up of the electronic states", "method": {"name": "r²SCAN, with Löwdin's projections of the states", "program": "our DFT code", "known_error": "In our tests on 61 crystals, our DFT code and VASP agreed within 0.05 eV on a centre and 1 point on a share nine times in ten, but another choice of orbitals often changes a share by 10 to 60% of itself, and typically moves a centre by 0.1 eV, or by 0.3 for an early metal's d and 0.7 for a metal's p."}, "notes": ["Our DFT code projects the states on free atoms' orbitals, made orthogonal by Löwdin's method, and our own script averages over energy, so counts and shares are approximate.", "A shell's centre is the mean energy of the middle 80% of its filled states, over all its element's atoms, and its marks are the means around their 10% and 90% points. Its count includes its share of the bonds, so a formally empty shell has one too.", "Energies are from the Fermi level, and states are counted down to −12 eV, or −17 for Al 3p and Si 3p. A shell may have gaps between its marks, so its centre is a mean and needn't be a level. Weight in a distant band can pull a mark far out, and the centre too.", "Densities of states are of both spins, and are converged to about 5%, except beside narrow peaks and in dips. Those at the Fermi level are averaged over about 0.1 eV, so beside a steep edge they take in its tail.", "The rest of the states lies in shells that aren't named, such as most elements' outer s, or in no orbital, as between the atoms. Most metals' empty p shells aren't projected on, so their neighbours' counts and shares take in part of that weight."], "values": {"filled_shells": {"Ni 3d": {"electrons_per_atom": 8.9, "centre_eV": -2.54, "lower_mark_eV": -4.4, "upper_mark_eV": -1.2}, "Al 3p": {"electrons_per_atom": 2.3, "centre_eV": -4.43, "lower_mark_eV": -9.1, "upper_mark_eV": -1.2}, "Si 3p": {"electrons_per_atom": 3.0, "centre_eV": -4.49, "lower_mark_eV": -7.8, "upper_mark_eV": -1.2}}, "states_at_the_fermi_level_per_eV_per_atom": 0.33, "mean_states_per_eV_per_atom_in_ranges_from_the_fermi_level": {"−1.5 to 0 eV": 0.65, "−0.3 to 0 eV": 0.36, "0 to 0.3 eV": 0.29, "0 to 1.5 eV": 0.26}, "shares_at_the_fermi_level_percent": {"Ni 3d": 60, "Al 3p": 17, "Si 3p": 13, "the rest": 10}, "states_at_the_fermi_level_per_eV_per_atom_of_its_element": {"Ni 3d": 0.39, "Al 3p": 0.18, "Si 3p": 0.22}}, "structure": {"cell": {"a": 3.784, "b": 11.869, "c": 10.815}, "sites": [["Ni", "4c", 0, 0.338, 0.25], ["Ni", "8f", 0, 0.1585, 0.1348], ["Ni", "8f", 0, 0.4819, 0.6353], ["Al", "4a", 0, 0, 0], ["Al", "8f", 0, 0.3315, 0.0192], ["Si", "4c", 0, 0.7116, 0.25], ["Si", "4c", 0, 0.9602, 0.25]], "relaxed_in": "r²SCAN", "starting_structure": "a guess, made by putting other elements into a known structure and scaling its cell"}, "ground_state": {"method": "r²SCAN", "program": "our DFT code", "energy_above_hull_meV_per_atom": 30, "magnetic_order": "none"}, "notes_on_the_results": {"notes": ["Within 1.5 eV of the Fermi level the density of states, per eV and atom and averaged over about 0.1 eV, is highest (1.82) at the lower end of that range. Within 1.5 eV of the Fermi level it is lowest (0.24) at +0.45 eV."]}, "run_times": {"this_property": ["Our DFT code, r²SCAN single point with density of states (20 atoms, 400 k-points, 1,944-point k-mesh for the density of states): 1.9 min on 16 vCPUs (Intel Xeon)."]}}